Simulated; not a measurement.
{"formula": "YMoGe3", "space_group": "P6_3/mmc", "property": "orbital make-up of the electronic states", "method": {"name": "r²SCAN, with Löwdin's projections of the states", "program": "our DFT code", "known_error": "In our tests on 61 crystals, our DFT code and VASP agreed within 0.05 eV on a centre and 1 point on a share nine times in ten, but another choice of orbitals often changes a share by 10 to 60% of itself, and typically moves a centre by 0.1 eV, or by 0.3 for an early metal's d and 0.7 for a metal's p."}, "notes": ["Our DFT code projects the states on free atoms' orbitals, made orthogonal by Löwdin's method, and our own script averages over energy, so counts and shares are approximate.", "A shell's centre is the mean energy of the middle 80% of its filled states, over all its element's atoms, and its marks are the means around their 10% and 90% points. Its count includes its share of the bonds, so a formally empty shell has one too.", "Energies are from the Fermi level, and states are counted down to −17 eV. A shell may have gaps between its marks, so its centre is a mean and needn't be a level. Weight in a distant band can pull a mark far out, and the centre too.", "Densities of states are of both spins, and are converged to about 5%, except beside narrow peaks and in dips. Those at the Fermi level are averaged over about 0.1 eV, so beside a steep edge they take in its tail.", "The rest of the states lies in shells that aren't named, such as most elements' outer s, or in no orbital, as between the atoms. Most metals' empty p shells aren't projected on, so their neighbours' counts and shares take in part of that weight.", "The d shell of Y is wide enough to take in part of the neighbours' states, so its weight in the filled states and at the Fermi level can be too high."], "values": {"filled_shells": {"Y 4d": {"electrons_per_atom": 2.0, "centre_eV": -3.65, "lower_mark_eV": -9.3, "upper_mark_eV": -1.0}, "Mo 4d": {"electrons_per_atom": 5.5, "centre_eV": -2.86, "lower_mark_eV": -6.3, "upper_mark_eV": -0.6}, "Ge 4s": {"electrons_per_atom": 1.3, "centre_eV": -9.48, "lower_mark_eV": -12.2, "upper_mark_eV": -5.6}, "Ge 4p": {"electrons_per_atom": 2.8, "centre_eV": -3.88, "lower_mark_eV": -8.3, "upper_mark_eV": -1.4}}, "states_at_the_fermi_level_per_eV_per_atom": 0.29, "mean_states_per_eV_per_atom_in_ranges_from_the_fermi_level": {"−1.5 to 0 eV": 0.34, "−0.3 to 0 eV": 0.36, "0 to 0.3 eV": 0.33, "0 to 1.5 eV": 0.63}, "shares_at_the_fermi_level_percent": {"Mo 4d": 56, "Ge 4p": 25, "Y 4d": 12, "Ge 4s": 3, "the rest": 4}, "states_at_the_fermi_level_per_eV_per_atom_of_its_element": {"Y 4d": 0.17, "Mo 4d": 0.81, "Ge 4s": 0.014, "Ge 4p": 0.12}}, "structure": {"cell": {"a": 6.206, "c": 5.667}, "sites": [["Y", "2c", "1/3", "2/3", 0.25], ["Mo", "2a", 0, 0, 0], ["Ge", "6h", 0.8002, 0.6004, 0.25]], "relaxed_in": "r²SCAN", "starting_structure": "a guess, made by putting other elements into a structure that a learned potential had relaxed, and scaling its cell"}, "ground_state": {"method": "r²SCAN", "program": "our DFT code", "energy_above_hull_meV_per_atom": 135, "magnetic_order": "none"}, "notes_on_the_results": {"notes": ["Within 1.5 eV of the Fermi level the density of states, per eV and atom and averaged over about 0.1 eV, is highest (1.10) at +1.30 eV. Within 1.5 eV of the Fermi level it is lowest (0.24) at −1.35 eV."]}, "run_times": {"this_property": ["Our DFT code, r²SCAN single point with density of states (10 atoms, 294 k-points, 12×12×12 k-mesh for the density of states): 13 s on 16 vCPUs (AMD EPYC)."]}}